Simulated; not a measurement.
{"material": "Fm-3m PbTe(100) on Fd-3m ZnAl₂S₄(100)", "family": "junctions of semiconductors and insulators", "design": {"substrate": "ZnAl2S4", "film": "PbTe", "fit": 1}, "method": "One abrupt interface between two stoichiometric slabs in vacuum, at 0 K, with the film strained to the substrate. Indices are on the axes of each space group's standard setting. Each crystal was relaxed beforehand in r²SCAN+rVV10 in VASP. The learned potential PET-MAD ranked its faces and endings, and with D3 chose the arrangement, and but for magnetic metals and some other magnets set the film's thinning and inner displacements and each slab's far face, which DFT holds as they are. r²SCAN+rVV10 in our DFT code (PAW, 480 eV, dipole correction) relaxed up to 6 Å on each side of the interface, and the same atoms of each slab alone, for up to three pairs of endings. The values are those of the pair with the highest work of separation less the cost of its two cuts, which is the potential's less what the bare slabs gain in DFT. A further search with PET-MAD and D3 then tried ZnAl₂S₄(100) ending in a chessboard of its tetrahedral cations, which needs a doubled cell. Its best pair of endings was relaxed in the same way, with its next if that was within 0.5 J/m², unless the potential put them over 1.5 J/m² behind the first search's best. They're ranked against single points of the first search's leading pair on that build, whose relaxed bare film they use where they share it. In that ranking the cuts' costs are from the bare slabs' DFT energies, with the potential's allowance for one face of a slab having relaxed more than the other. Any lead of under 0.4 J/m² then counts as a tie. Band edges are those of the unstrained bulk crystals in HSE06, plus any spin–orbit shift, lined up by the atoms' potentials in each slab's middle, and followed to the interface along any field there. The spin–orbit shifts of PbTe are HSE06's own, on that build. They're how far the whole zone's edges move, against the mean potential, when the coupling is turned on. The spin–orbit shifts of ZnAl₂S₄ are from r²SCAN in VASP.", "check_against_measurements": {"summary": "The valence offsets were compared with published measurements on 103 pairs, whatever face was measured, and the conduction offsets on 40, many of them derived from measured gaps. They were 0.91 and 0.93 eV off (root mean square). Half of the valence offsets were within 0.38 eV, but 19 missed by over 1 eV, and the worst by 3.9 eV. Sorted afterwards, those with a face that is said to be made neutral by a partly filled plane, or with a warning of a field, did no better than predicting no change, and those with a gap of over 6 eV were about 1.2 eV off. The work and the dipole are unchecked. About a fifth of the library was added after this comparison: most of its magnets, ordered alloys and semimetals, every crystal of over 24 atoms, and those with Pr, Nd or a noble gas.", "properties": {"valence offset": {"bar": "missed, with a mean error in a change of 0.92 eV, against a bar of 0.35 and 1.76 for predicting no change", "least_change_taken_as_resolved": "0.95 eV"}, "conduction offset": {"bar": "missed, with a mean error in a change of 0.70 eV, against a bar of 0.35 and 1.42 for predicting no change", "least_change_taken_as_resolved": "0.95 eV"}}}, "known_limit": "Our DFT code often warns that a k-mesh, which is shifted off Γ, lacks the crystal's symmetry. For 107 bulk crystals with that warning, the HSE06 gaps were within 0.1 eV of VASP's. Its effect on the slabs is untested.", "warnings": ["Nothing tests how far the two crystals would react in time, or whether this interface could be grown. Other faces, endings or oxygen contents can give very different values."], "caution": "Some of these results are doubtful; see the notes after them.", "substrate": {"formula": "ZnAl2S4", "space_group": "Fd-3m", "lattice_lengths_A": [9.982, 9.982, 9.982], "face": "(100)", "cells_in_the_ending": 2, "outer_planes_before_relaxing": "Zn, Al₄S₈ at 1.2 Å, Zn₂ at 2.5 Å", "on_the_relaxed_bare_face": "each element's outermost atom lies at a depth of 0.0 Å for S, 0.0 Å for Zn and 0.5 Å for Al", "hse06_gap_eV": 3.41, "r2scan_rvv10_gap_without_spin_orbit_coupling_eV": 2.88, "spin_orbit_coupling_included": true, "bare_ionisation_energy_eV": 7.0, "bare_electron_affinity_eV": 3.59}, "film": {"formula": "PbTe", "space_group": "Fm-3m", "lattice_lengths_A": [6.508, 6.508, 6.508], "face": "(100)", "cells_in_the_ending": 1, "outer_planes_before_relaxing": "PbTe, PbTe at 3.3 Å", "on_the_relaxed_bare_face": "each element's outermost atom lies at a depth of 0.0 Å for Te and 0.2 Å for Pb", "note": "The lattice lengths are the unstrained crystal's, and the bare levels the strained film's.", "hse06_gap_eV": 0.2, "r2scan_rvv10_gap_without_spin_orbit_coupling_eV": 1.03, "spin_orbit_coupling_included": true, "bare_ionisation_energy_eV": 4.63, "bare_electron_affinity_eV": 4.43}, "fit": "5 cells of PbTe(100) on 2 of ZnAl₂S₄(100), with [031] along [001], in 99.6 Å² and 182 atoms; the film is strained by −3.0% and −3.0% in the plane and +0.2% along its normal", "values": {"valence_offset_eV": 2.02, "conduction_offset_eV": -1.19, "work_of_separation_J_per_m2": 0.54, "shortest_distance_across_A": 2.51, "interface_dipole_eV": -0.35, "alignment": "straddling (type I), with the lower conduction edge in PbTe and the higher valence edge in PbTe"}, "standard_errors": {}, "definitions": {"valence_offset_eV": "The film's valence edge less the substrate's.", "conduction_offset_eV": "The film's conduction edge less the substrate's.", "work_of_separation_J_per_m2": "The energy to part the interface into two relaxed slabs, with the film still strained.", "shortest_distance_across_A": "The shortest distance between an atom of the substrate and one of the film.", "interface_dipole_eV": "How far joining raises the film's levels against the substrate's, from where a common vacuum level puts them."}, "search": ["the learned potential PET-MAD, with D3's dispersion, relaxed 32 placings in its first search and 32 more in its further one, and has a work of separation of 0.57 J/m² for the reported placing", "ZnAl₂S₄(100) is made neutral by a partly filled outer plane, and ends, before relaxing and in 2 cells of its face, in Zn, Al₄S₈ at 1.2 Å, Zn₂ at 2.5 Å", "PbTe ends, before relaxing and in one cell of its face, in PbTe, PbTe at 3.3 Å"], "other_endings": null, "bonding": "shortest distance across 2.51 Å (Te–Zn, the film's atom first); contacts within 1.17 times their covalent radii and 0.7 Å of both atoms' shortest: Te–Zn 1.0 per nm² at 2.51 Å", "structure": {"cell_A": [[7.058, 7.058, 0.0], [-7.058, 7.058, 0.0], [0.0, 0.0, 56.0]], "symbols": "Zn S S S S Al Al Al Al S S S S Zn Zn S S S S Al Al Al Al S S S S Zn Zn S S S S Al Al Al Al S S S S Zn Zn S S S S Al Al Al Al S S S S Zn Zn S S S S Al Al Al Al S S S S Zn Zn S S S S Al Al Al Al S S S S Zn Zn S S S S Al Al Al Al S S S S Zn Zn S S S S Al Al Al Al S S S S Zn Pb Te Pb Te Pb Te Pb Te Pb Te Pb Te Pb Te Pb Te Pb Te Pb Te Pb Te Pb Te Pb Te Pb Te Pb Te Pb Te Pb Te Pb Te Pb Te Pb Te Pb Te Pb Te Pb Te Pb Te Pb Te Pb Te Pb Te Pb Te Pb Te Pb Te Pb Te Pb Te Pb Te Pb Te Pb Te", "substrate_atoms": 112, "positions_from_the_learned_potential_A": [[3.53, 7.01, 7.66], [-1.59, 3.46, 7.62], [1.58, 10.51, 7.61], [-1.59, 10.66, 7.62], [1.59, 3.6, 7.61], [-0.13, 5.15, 8.13], [0.13, 1.91, 8.13], [0.13, 12.21, 8.13], [-0.14, 8.97, 8.13], [-5.47, 7.06, 7.94], [-1.59, 7.06, 7.94], [1.42, 7.05, 7.84], [5.64, 7.06, 7.83], [-3.53, 3.55, 8.91], [-3.53, 10.56, 8.92], [-0.0, 8.69, 10.4], [0.0, 12.49, 10.4], [0.01, 1.63, 10.4], [-0.01, 5.43, 10.4], [5.31, 7.06, 10.39], [1.74, 7.06, 10.39], [-1.82, 7.06, 10.29], [-5.24, 7.06, 10.29], [-3.53, 5.39, 10.42], [3.53, 8.68, 10.37], [3.53, 5.43, 10.37], [-3.53, 8.73, 10.43], [0.0, 10.59, 11.68], [-0.0, 3.53, 11.68], [1.89, 7.06, 12.76], [-1.89, 7.06, 12.76], [-5.16, 7.06, 12.76], [5.16, 7.06, 12.76], [3.53, 8.82, 12.85], [3.53, 5.29, 12.85], [-3.53, 8.82, 12.85], [-3.53, 5.29, 12.85], [-1.89, 10.59, 12.95], [1.89, 10.59, 12.95], [-1.89, 3.53, 12.95], [1.89, 3.53, 12.95], [0.0, 7.06, 14.1], [0.0, 0.0, 14.1], [-3.53, 5.16, 15.26], [-3.53, 8.95, 15.26], [3.53, 5.16, 15.26], [3.53, 8.95, 15.26], [1.76, 3.53, 15.35], [-1.76, 3.53, 15.35], [1.76, 10.59, 15.35], [-1.76, 10.59, 15.35], [-0.0, 8.95, 15.44], [-0.0, 5.16, 15.44], [-0.0, 1.89, 15.44], [-0.0, 12.22, 15.44], [-3.53, 7.06, 16.6], [3.53, 7.06, 16.6], [-1.63, 3.53, 17.75], [1.63, 10.59, 17.75], [-1.63, 10.59, 17.75], [1.63, 3.53, 17.75], [0.0, 5.29, 17.85], [0.0, 1.76, 17.85], [-0.0, 12.35, 17.85], [-0.0, 8.82, 17.85], [-5.42, 7.06, 17.94], [-1.63, 7.06, 17.94], [1.63, 7.06, 17.94], [5.42, 7.06, 17.94], [3.53, 10.59, 19.09], [3.53, 3.53, 19.09], [0.0, 8.69, 20.25], [-0.0, 12.48, 20.25], [-0.0, 1.63, 20.25], [-0.0, 5.42, 20.25], [5.29, 7.06, 20.34], [1.76, 7.06, 20.34], [-1.76, 7.06, 20.34], [-5.29, 7.06, 20.34], [-3.53, 5.42, 20.43], [3.53, 8.69, 20.43], [3.53, 5.42, 20.43], [-3.53, 8.69, 20.43], [-0.0, 10.59, 21.53], [0.0, 3.53, 21.5], [1.87, 7.06, 22.79], [-1.88, 7.06, 22.79], [-5.17, 7.06, 22.79], [5.19, 7.05, 22.79], [3.52, 8.78, 22.85], [3.54, 5.34, 22.85], [-3.51, 8.8, 22.82], [-3.54, 5.32, 22.82], [-1.89, 10.6, 22.87], [1.89, 10.58, 22.86], [-1.92, 3.53, 22.77], [1.92, 3.54, 22.78], [-0.01, 7.06, 24.22], [-7.04, 7.05, 24.22], [-3.52, 5.08, 25.26], [-3.54, 9.04, 25.27], [3.49, 5.11, 25.28], [3.56, 9.0, 25.27], [1.63, 3.59, 25.03], [-1.64, 3.46, 25.02], [1.69, 10.52, 25.17], [-1.69, 10.66, 25.19], [-0.05, 8.98, 25.62], [-0.06, 5.11, 25.5], [0.05, 1.95, 25.49], [0.06, 12.19, 25.62], [-3.5, 7.05, 26.3], [2.23, 2.81, 48.17], [-3.41, 7.04, 48.39], [-3.42, 7.04, 45.22], [2.23, 2.8, 45.08], [2.23, 2.81, 41.82], [-3.42, 7.04, 41.82], [-3.42, 7.04, 38.56], [2.23, 2.81, 38.56], [2.23, 2.81, 35.3], [-3.42, 7.04, 35.3], [-3.42, 7.04, 32.16], [2.21, 2.79, 31.97], [2.06, 2.77, 28.89], [-3.41, 7.04, 28.83], [-0.59, 8.46, 48.17], [0.82, 5.62, 48.39], [0.81, 5.63, 45.22], [-0.6, 8.45, 45.08], [-0.59, 8.45, 41.82], [0.82, 5.63, 41.82], [0.82, 5.63, 38.56], [-0.59, 8.45, 38.56], [-0.59, 8.45, 35.3], [0.82, 5.63, 35.3], [0.87, 5.7, 31.97], [-0.61, 8.47, 31.98], [-0.48, 8.54, 28.73], [0.99, 5.73, 28.91], [0.82, 12.69, 48.17], [2.23, 9.86, 48.39], [2.23, 9.86, 45.22], [0.81, 12.68, 45.08], [0.82, 12.69, 41.82], [2.23, 9.86, 41.82], [2.23, 9.86, 38.56], [0.82, 12.69, 38.56], [0.82, 12.69, 35.3], [2.23, 9.86, 35.3], [2.26, 9.83, 31.86], [0.83, 12.66, 31.98], [0.69, 12.61, 28.74], [2.34, 9.87, 28.73], [-2.0, 4.22, 48.17], [-0.59, 1.39, 48.39], [-0.6, 1.39, 45.22], [-2.01, 4.21, 45.08], [-2.0, 4.22, 41.82], [-0.59, 1.39, 41.82], [-0.59, 1.39, 38.56], [-2.0, 4.22, 38.56], [-2.0, 4.22, 35.3], [-0.59, 1.39, 35.3], [-0.65, 1.32, 31.98], [-1.98, 4.23, 31.95], [-1.84, 4.25, 28.86], [-0.76, 1.3, 28.94], [3.64, 7.04, 48.17], [-2.0, 11.27, 48.39], [-2.01, 11.28, 45.22], [3.64, 7.04, 45.08], [3.64, 7.04, 41.82], [-2.0, 11.28, 41.82], [-2.0, 11.28, 38.56], [3.64, 7.04, 38.56], [3.64, 7.04, 35.3], [-2.0, 11.28, 35.3], [-2.04, 11.31, 31.88], [3.64, 7.04, 32.15], [3.63, 7.04, 27.62], [-2.12, 11.27, 28.73]], "relaxed_positions_A": [[3.53, 7.01, 7.66], [-1.59, 3.46, 7.62], [1.58, 10.51, 7.61], [-1.59, 10.66, 7.62], [1.59, 3.6, 7.61], [-0.13, 5.15, 8.13], [0.13, 1.91, 8.13], [0.13, 12.21, 8.13], [-0.14, 8.97, 8.13], [-5.47, 7.06, 7.94], [-1.59, 7.06, 7.94], [1.42, 7.05, 7.84], [5.64, 7.06, 7.83], [-3.53, 3.55, 8.91], [-3.53, 10.56, 8.92], [-0.0, 8.69, 10.4], [0.0, 12.49, 10.4], [0.01, 1.63, 10.4], [-0.01, 5.43, 10.4], [5.31, 7.06, 10.39], [1.74, 7.06, 10.39], [-1.82, 7.06, 10.29], [-5.24, 7.06, 10.29], [-3.53, 5.39, 10.42], [3.53, 8.68, 10.37], [3.53, 5.43, 10.37], [-3.53, 8.73, 10.43], [0.0, 10.59, 11.68], [-0.0, 3.53, 11.68], [1.89, 7.06, 12.76], [-1.89, 7.06, 12.76], [-5.16, 7.06, 12.76], [5.16, 7.06, 12.76], [3.53, 8.82, 12.85], [3.53, 5.29, 12.85], [-3.53, 8.82, 12.85], [-3.53, 5.29, 12.85], [-1.89, 10.59, 12.95], [1.89, 10.59, 12.95], [-1.89, 3.53, 12.95], [1.89, 3.53, 12.95], [0.0, 7.06, 14.1], [0.0, 0.0, 14.1], [-3.53, 5.16, 15.26], [-3.53, 8.95, 15.26], [3.53, 5.16, 15.26], [3.53, 8.95, 15.26], [1.76, 3.53, 15.35], [-1.76, 3.53, 15.35], [1.76, 10.59, 15.35], [-1.76, 10.59, 15.35], [0.0, 8.95, 15.44], [0.0, 5.16, 15.44], [0.0, 1.89, 15.44], [0.0, 12.22, 15.44], [-3.53, 7.06, 16.6], [3.53, 7.06, 16.6], [-1.63, 3.53, 17.75], [1.63, 10.59, 17.75], [-1.63, 10.59, 17.75], [1.63, 3.53, 17.75], [0.0, 5.29, 17.85], [0.0, 1.76, 17.85], [0.0, 12.35, 17.85], [0.0, 8.82, 17.85], [-5.42, 7.06, 17.94], [-1.63, 7.06, 17.94], [1.63, 7.06, 17.94], [5.42, 7.06, 17.94], [3.53, 10.59, 19.09], [3.53, 3.53, 19.09], [0.0, 8.69, 20.25], [0.0, 12.48, 20.25], [0.0, 1.63, 20.25], [0.0, 5.42, 20.25], [5.29, 7.06, 20.34], [1.76, 7.06, 20.34], [-1.76, 7.06, 20.34], [-5.29, 7.06, 20.34], [-3.53, 5.42, 20.43], [3.53, 8.69, 20.43], [3.53, 5.42, 20.43], [-3.53, 8.69, 20.43], [-0.0, 10.59, 21.56], [0.0, 3.53, 21.52], [1.87, 7.06, 22.78], [-1.88, 7.06, 22.78], [-5.17, 7.06, 22.78], [5.2, 7.05, 22.78], [3.52, 8.78, 22.88], [3.54, 5.33, 22.88], [-3.51, 8.81, 22.84], [-3.54, 5.31, 22.83], [-1.88, 10.6, 22.9], [1.88, 10.58, 22.88], [-1.92, 3.52, 22.77], [1.93, 3.54, 22.78], [-0.01, 7.07, 24.23], [-7.04, 7.05, 24.22], [-3.52, 5.08, 25.26], [-3.54, 9.03, 25.27], [3.49, 5.12, 25.29], [3.57, 8.99, 25.28], [1.64, 3.6, 25.04], [-1.65, 3.46, 25.03], [1.7, 10.51, 25.2], [-1.7, 10.66, 25.23], [-0.05, 8.98, 25.63], [-0.07, 5.11, 25.5], [0.06, 1.96, 25.49], [0.06, 12.19, 25.62], [-3.49, 7.05, 26.34], [2.22, 2.81, 48.18], [-3.42, 7.03, 48.39], [-3.43, 7.04, 45.23], [2.21, 2.8, 45.08], [2.22, 2.8, 41.82], [-3.43, 7.04, 41.82], [-3.43, 7.04, 38.56], [2.22, 2.8, 38.56], [2.22, 2.8, 35.3], [-3.43, 7.04, 35.3], [-3.43, 7.04, 32.19], [2.2, 2.79, 31.97], [2.07, 2.79, 28.89], [-3.42, 7.04, 28.85], [-0.6, 8.45, 48.18], [0.81, 5.62, 48.39], [0.8, 5.63, 45.23], [-0.61, 8.45, 45.08], [-0.6, 8.45, 41.82], [0.81, 5.63, 41.82], [0.81, 5.63, 38.56], [-0.6, 8.45, 38.56], [-0.6, 8.45, 35.3], [0.81, 5.63, 35.3], [0.86, 5.69, 32.0], [-0.62, 8.47, 31.99], [-0.49, 8.52, 28.76], [0.96, 5.73, 28.92], [0.81, 12.69, 48.18], [2.22, 9.86, 48.39], [2.22, 9.86, 45.23], [0.8, 12.68, 45.08], [0.81, 12.69, 41.82], [2.22, 9.86, 41.82], [2.22, 9.86, 38.56], [0.81, 12.69, 38.56], [0.81, 12.69, 35.3], [2.22, 9.86, 35.3], [2.25, 9.82, 31.9], [0.82, 12.66, 31.99], [0.67, 12.62, 28.77], [2.31, 9.88, 28.71], [-2.01, 4.22, 48.18], [-0.6, 1.39, 48.39], [-0.61, 1.39, 45.23], [-2.02, 4.21, 45.08], [-2.02, 4.22, 41.82], [-0.6, 1.39, 41.82], [-0.6, 1.39, 38.56], [-2.02, 4.22, 38.56], [-2.02, 4.22, 35.3], [-0.6, 1.39, 35.3], [-0.66, 1.33, 32.0], [-1.99, 4.23, 31.95], [-1.87, 4.23, 28.87], [-0.76, 1.29, 28.93], [3.63, 7.04, 48.18], [-2.01, 11.27, 48.39], [-2.02, 11.27, 45.23], [3.63, 7.04, 45.08], [3.63, 7.04, 41.82], [-2.02, 11.27, 41.82], [-2.02, 11.27, 38.56], [3.63, 7.04, 38.56], [3.63, 7.04, 35.3], [-2.02, 11.27, 35.3], [-2.05, 11.31, 31.91], [3.63, 7.04, 32.1], [3.61, 7.05, 27.76], [-2.13, 11.26, 28.7]], "largest_force_eV_per_A": 0.078}, "notes_on_the_results": {"warnings": ["ZnAl₂S₄'s bare levels, and so the dipole, are those of its partly filled plane, and may be far from a real surface's. So may the line-up, where the crystals hardly bond.", "Spin–orbit coupling may close or invert PbTe's gap, so its edges may be out by a few tenths of an eV.", "The comparison with measurements was made on an earlier build than this pair's runs, and wasn't repeated on theirs.", "The comparison with measurements had no search of the whole zone, and took every spin–orbit shift from r²SCAN, so it doesn't test how the edges of PbTe are found here."], "why_null": "Values of other_endings that aren't known to be sound are left out."}, "run_times": ["structure search with the learned potential PET-MAD and D3 (182 atoms): 328 s on 16 vCPUs (Intel Xeon).", "r²SCAN+rVV10 potentials and edges of a bulk crystal in our DFT code, 2 runs (2 to 14 atoms): 8 to 11 s each on 16 vCPUs (Intel Xeon).", "HSE06 band edges of a bulk crystal in our DFT code, 2 runs (2 to 14 atoms): 7 to 12 s each on 16 vCPUs (AMD EPYC).", "r²SCAN+rVV10 relaxation of a slab in our DFT code, 3 runs (70 to 182 atoms): 55 to 678 s each on 16 vCPUs (Intel Xeon).", "r²SCAN+rVV10 single point of a slab in our DFT code, 3 runs (70 to 182 atoms): 35 to 296 s each on 16 vCPUs (AMD EPYC, Intel Xeon).", "structure search with the learned potential PET-MAD and D3 (182 atoms): 390 s on 16 vCPUs (AMD EPYC).", "r²SCAN+rVV10 single point of a slab in our DFT code, 5 runs (70 to 182 atoms): 25 to 150 s each on 8 vCPUs (AMD EPYC, Intel Xeon).", "potentials and band edges of a bulk crystal in our DFT code, in r²SCAN+rVV10, 2 runs (2 to 14 atoms): 7 to 8 s each on 16 vCPUs (Intel Xeon).", "r²SCAN+rVV10 relaxation of a slab in our DFT code (182 atoms): 188 s on 16 vCPUs (AMD EPYC).", "r²SCAN+rVV10 relaxation of a slab in our DFT code (112 atoms): 313 s on 8 vCPUs (Intel Xeon).", "energies of bare slabs, with their faces cut and relaxed, in the learned potential PET-MAD with D3 (112 atoms): 82 s on 4 vCPUs (Intel Xeon).", "HSE06 band edges of ZnAl₂S₄, at listed points and over the zone, in our DFT code (14 atoms): 23 s on 16 vCPUs (Intel Xeon).", "HSE06 band edges of PbTe, at listed points and over the zone, in our DFT code (2 atoms): 8 s on 16 vCPUs (AMD EPYC).", "HSE06 band edges of PbTe over the zone, without and with spin–orbit coupling, each started from r²SCAN, in our DFT code (2 atoms): 23 s on 16 vCPUs (Intel Xeon)."]}